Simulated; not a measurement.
{"formula": "SrGa5", "space_group": "I4/mmm", "property": "Bader charges", "method": {"name": "r²SCAN, with Bader's analysis of the density", "program": "our DFT code", "known_error": "In our tests on over 100 crystals, our DFT code's and VASP's mean charges of an element differed by 0.01 e in the median, and by about 0.3 e at most, in perchlorates, where our DFT code's match a calculation with all the electrons."}, "notes": ["Sites are numbered by element in the order of the structure's list, and are given only where an element's atoms differ by 0.05 e or more.", "A Bader charge is not an oxidation state: in a salt it's usually smaller, and in an alloy it also counts how the atoms share the space.", "Our own script averages the atoms' charges, and gives any maximum of the density on a bond between two like atoms of a non-metal or metalloid to those atoms.", "Electrons between the atoms, as in an electride, count as an atom's unless the density has a maximum there."], "structure": {"cell": {"a": 4.398, "c": 26.071}, "sites": [["Sr", "4e", 0, 0, 0.1497], ["Ga", "4d", 0, 0.5, 0.25], ["Ga", "4e", 0, 0, 0.3042], ["Ga", "4e", 0, 0, 0.4014], ["Ga", "8g", 0, 0.5, 0.047]], "relaxed_in": "r²SCAN", "starting_structure": "a guess, made by putting other elements into another crystal's structure, and relaxing or resizing it with learned potentials"}, "values": {"mean_charges_e": {"Sr": 1.36, "Ga": -0.27}, "charges_of_unlike_sites_e": {"Ga1": -0.27, "Ga2": -0.45, "Ga3": -0.44, "Ga4": -0.1}, "mean_basin_volumes_Å3": {"Sr": 19.1, "Ga": 21.4}}, "ground_state": {"method": "r²SCAN", "program": "our DFT code", "energy_above_hull_meV_per_atom": 24, "magnetic_order": "none"}, "run_times": {"this_property": ["Our DFT code, r²SCAN single point with Bader charges (12 atoms, 400 k-points): 34 s on 4 vCPUs (AMD EPYC)."]}}